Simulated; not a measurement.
{"property": "segregation of a dopant, solute or vacancy to a planar fault", "host": "Al", "host_structure": "fcc", "fault": "intrinsic stacking fault on (1 1 1)", "guest": "interstitial He", "series": ["Interstitials at the intrinsic stacking fault on (1 1 1) in fcc Al"], "definition": "A segregation energy is that of the cell with the guest at a site, less that with it at the reference, 11.5 Å from the fault's middle. A negative one means that the fault binds the guest.", "method": "r²SCAN in VASP 6.6.1, with plane waves and PAW, in a fixed periodic cell of 132 sites, in which the faults lie 25 Å apart and the guest 9.8 Å from its images. The learned potential PET-MAD, which knows no charge, relaxed 11 starts, in the empty spheres near the fault and far from it. r²SCAN relaxed every atom from 6 starts, among them the potential's lowest forms, with no shake to break a start's symmetry. It took the PAW files Al and He, and our own optimiser moved the atoms. Any Bader charges are critic2's, on VASP's grid, and any moments are within the PAW spheres. The plane waves had a cutoff of 520 eV, with Gaussian smearing of 0.2 eV, and energies are taken to zero width. It was relaxed on 4×4×1 k-points, and its energy is on 10×10×3. Each final structure was run with and without spin, on the coarser mesh, and the lower state kept. PBEsol and RPBE repeated the main sites as single points on r²SCAN's structures, at 520 and 520 eV. The structures were scaled by 1.007 for PBEsol and 1.018 for RPBE, which brings the pure host to that functional's own volume. There is no spin–orbit coupling, and no vibration or temperature. Neighbours are listed out to 3.44 Å, or to 1.22 times the nearest one's distance if that is more. The clean fault's and the perfect crystal's values are from smaller cells, with their own meshes and cutoffs.", "known_errors": "These segregation energies haven't been checked against measurements. Wider or longer cells, or denser k-meshes, moved the energies of ten substitutional solutes in nonmagnetic elemental metals by 0.005 eV (5%) on average, and at most by 0.02. Larger cells weren't tried in compounds. A search with three times the starts and no symmetry changed one of 13 cases drawn at random, none of them an interstitial, by over 0.01 eV. That was Ni in TiN, by 0.06, which can leave its site in several directions. A metal's expansion is an estimate, corrected by the finer mesh's stress and a guessed stiffness, and can differ by 0.05 Å from its relaxed structure's. Any checks and tests that are quoted were made in another program, our DFT code, on like cells. On six nonmagnetic solutes in metals, the two programs' segregation energies differed on average by 0.005 eV (6%) in r²SCAN, and 0.006 (9%) in PBEsol and RPBE.", "segregation_energy_on_the_lowest_site_found_in_the_fault's_own_layers_eV": {"r2SCAN": -0.295, "PBEsol": -0.233, "RPBE": -0.265}, "agreement": "The methods agree on the sign. They span 0.062, or 23% of their mean size.", "sites": [{"height_ang": -0.07, "segregation_energy_eV": {"r2SCAN": -0.104}, "r2SCAN": {"neighbours_ang": "1 Al at 1.797, 1 Al at 2.229, 2 Al at 2.249, 2 Al at 3.025, 2 Al at 3.045, 2 Al at 3.065, 3 Al at 3.371, 1 Al at 3.412", "bader_charge_e": -0.2, "segregation_on_the_coarser_mesh_eV": -0.089}}, {"height_ang": 1.31, "segregation_energy_eV": {"r2SCAN": -0.295, "PBEsol": -0.233, "RPBE": -0.265}, "r2SCAN": {"neighbours_ang": "3 Al at 2.010, 3 Al at 2.717, 3 Al at 2.929, 3 Al at 3.179", "bader_charge_e": -0.2, "segregation_on_the_coarser_mesh_eV": -0.256}}, {"height_ang": -2.68, "segregation_energy_eV": {"r2SCAN": -0.014}, "r2SCAN": {"neighbours_ang": "1 Al at 2.023, 3 Al at 2.178, 6 Al at 3.169, 3 Al at 3.273", "bader_charge_e": -0.2, "segregation_on_the_coarser_mesh_eV": -0.018}}, {"height_ang": 4.15, "segregation_energy_eV": {"r2SCAN": -0.01}, "r2SCAN": {"neighbours_ang": "1 Al at 2.070, 1 Al at 2.142, 2 Al at 2.152, 2 Al at 3.211, 2 Al at 3.221, 2 Al at 3.230, 2 Al at 3.237, 1 Al at 3.254, 2 Al at 3.383, 1 Al at 3.390", "bader_charge_e": -0.2, "segregation_on_the_coarser_mesh_eV": -0.037}}, {"height_ang": -11.54, "role": "the reference", "stands_at_eV": 0.0, "r2SCAN": {"neighbours_ang": "6 Al at 2.201, 3 Al at 3.408, 3 Al at 3.413, 1 Al at 3.433", "bader_charge_e": -0.3}}, {"height_ang": -11.99, "segregation_energy_eV": {"r2SCAN": 0.078}, "r2SCAN": {"neighbours_ang": "1 Al at 2.049, 3 Al at 2.149, 6 Al at 3.210, 3 Al at 3.255, 3 Al at 3.407", "bader_charge_e": -0.2, "segregation_on_the_coarser_mesh_eV": 0.053}}], "relaxation_volume_at_the_reference_from_the_cell's_pressure_r2SCAN_ang3": 12.7, "clean_fault_r2SCAN": {"energy_mJ_per_m2": 161, "expansion_along_the_normal_ang": 0.05, "volume_for_each_site_ang3": 15.9}, "perfect_crystal_r2SCAN": {"space_group": "Fm-3m (225)", "unstrained_cell_to_which_the_indices_refer": {"a_ang": 3.989, "b_ang": 3.989, "c_ang": 3.989, "alpha": 90.0, "beta": 90.0, "gamma": 90.0}, "bulk_modulus_at_fixed_shape_and_sites_GPa": 93}, "structures_r2SCAN": {"about": "The atoms are those nearest the guest, in Å from it, with z along the fault's normal.", "cell_ang": [[8.462, -4.885, 0.0], [0.0, 9.771, 0.0], [0.0, 0.0, 25.387]], "at_a_height_of_1.31_ang": ["He 0.000 0.000 0.000", "Al -1.733 -1.000 -0.189", "Al 1.733 -1.000 -0.189", "Al 0.000 2.001 -0.189", "Al 1.413 0.816 2.172", "Al 0.000 -1.632 2.172", "Al -1.413 0.816 2.172", "Al 1.396 0.806 -2.445", "Al 0.000 -1.612 -2.445", "Al -1.396 0.806 -2.445", "Al 2.751 1.588 -0.142", "Al 0.000 -3.176 -0.142", "Al -2.751 1.588 -0.142", "Al -2.861 -1.652 2.204", "Al 2.861 -1.652 2.204", "Al 0.000 3.303 2.204", "Al -2.880 -1.663 -2.541", "Al 2.880 -1.663 -2.541", "Al 0.000 3.325 -2.541", "Al 2.926 -3.325 -0.152", "Al -1.417 4.197 -0.152", "Al 0.000 0.000 4.485", "Al 2.797 3.254 2.182", "Al 4.216 0.795 2.182", "Al -1.419 -4.049 2.182", "Al 1.419 -4.049 2.182", "Al -4.216 0.795 2.182", "Al -2.797 3.254 2.182", "Al 2.790 3.245 -2.496", "Al 4.206 0.794 -2.496"], "at_the_reference": ["He 0.000 0.000 0.000", "Al -1.554 -0.897 -1.270", "Al 0.000 1.795 -1.270", "Al 1.554 -0.897 -1.270", "Al 1.551 0.896 1.283", "Al 0.000 -1.791 1.283", "Al -1.551 0.896 1.283", "Al 2.781 1.606 -1.141", "Al 0.000 -3.212 -1.141", "Al -2.781 1.606 -1.141", "Al -2.782 -1.606 1.153", "Al 2.782 -1.606 1.153", "Al 0.000 3.212 1.153", "Al 0.000 0.000 -3.433", "Al 0.000 0.000 3.445", "Al -1.414 4.113 -1.156", "Al 2.855 -3.281 -1.156", "Al 1.414 -4.111 1.169", "Al -2.853 3.281 1.169", "Al 1.426 2.460 -3.500", "Al 2.843 0.004 -3.500", "Al -1.418 -2.465 -3.500", "Al 1.418 -2.465 -3.500", "Al -2.843 0.004 -3.500", "Al -1.426 2.460 -3.500", "Al 1.417 2.465 3.510", "Al 2.843 -0.005 3.510", "Al -1.426 -2.460 3.510", "Al 1.426 -2.460 3.510", "Al -2.843 -0.005 3.510"]}, "run_times": ["r²SCAN relaxation of the perfect crystal, in VASP (1 atoms): 258 s on 16 vCPUs (AMD EPYC).", "r²SCAN relaxation of a fault, with single points of it and of the perfect crystal, in VASP (11 atoms): 968 s on 32 vCPUs (AMD EPYC).", "a search of a guest's sites and forms on the learned potential PET-MAD (132 atoms): 59 s on 16 vCPUs (AMD EPYC).", "r²SCAN runs of the wide cell without a guest, in VASP, 2 runs (132 atoms): 4,060 to 6,717 s each on 32 vCPUs (AMD EPYC).", "r²SCAN relaxation and single point of a guest at one site, in VASP, 6 runs (133 atoms): 6,864 to 18,185 s each on 32 vCPUs (AMD EPYC, Intel Xeon).", "PBEsol search for the perfect crystal's volume, in VASP (1 atoms): 50 s on 16 vCPUs (AMD EPYC).", "PBEsol single points on r²SCAN's structures, in VASP, 2 runs (133 atoms): 3,671 to 3,761 s each on 32 vCPUs (AMD EPYC).", "RPBE search for the perfect crystal's volume, in VASP (1 atoms): 55 s on 16 vCPUs (AMD EPYC).", "RPBE single points on r²SCAN's structures, in VASP, 2 runs (133 atoms): 3,418 to 4,014 s each on 32 vCPUs (AMD EPYC)."]}